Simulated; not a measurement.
{"series": "Adsorption of the hydrides of Si, P, S and Cl on bare β-Si₃N₄(10-10), beyond DFT", "what_changes": "the element", "about": "These values are gathered from the members' own records, and the series may have further members that aren't given here. A pair of members is compared in the methods that have both. The methods disagree on it if two put it in opposite orders, each by more than any stated margin, and it's otherwise too close to tell if one is within that margin. Signs are counted likewise. A percentage is null where the mean size is within the margin. Agreement between methods doesn't show that they're right.", "quantities": [{"quantity": "adsorption energy, in eV", "methods_and_checks": ["Plane-wave PAW DFT, with one adsorbate in a periodic slab's cell. A learned potential proposed the poses, r²SCAN+rVV10 relaxed the best, and the other functionals took its lowest structure, which they relaxed again on metals and left as it was elsewhere, so another form may be lower in them. Each value is for the lowest structure found in which the adsorbate stays whole, counted from the clean slab and the free adsorbate, and is negative for binding. A member that reacted in every start, or in effect in its lowest structure, is missing. Reactions weren't searched for and no barrier was calculated, so a member with no remark on a lower product may be only metastable too. Members can also differ in their cell, as each one's coverage shows, and unlike surfaces in their slab's thickness and in how fully they're ended. The methods beyond DFT are single points on r²SCAN+rVV10's structures. The RPA takes the whole slab and PBEsol's orbitals, and rSE adds renormalised single excitations. A CCSD(T)-corrected value is RPA+rSE's on the slab, or failing that r²SCAN+rVV10's, plus CCSD(T)'s difference from it on a capped cluster."], "members": [{"member": "SiH4", "note": "0.8 per nm²; H partly bonded to the surface's Si at 1.76 Å; the search also met a lower product of a reaction, at -3.73 eV in r²SCAN+rVV10; in r²SCAN+rVV10 its class is unchecked against measurements; in RPA+rSE its class is unchecked against measurements", "RPA+rSE": -0.57, "RPA": -0.47, "r²SCAN+rVV10": -0.64, "rev-vdW-DF2": -0.6, "RPBE-D3": -0.57, "HSE06-D3": -0.75, "ωB97M-V": -0.64}, {"member": "H2S", "note": "0.8 per nm²; S bonded to the surface's Si at 2.37 Å; in r²SCAN+rVV10 its class is unchecked against measurements; in RPA+rSE its class is unchecked against measurements", "RPA+rSE": -1.06, "RPA": -1.0, "r²SCAN+rVV10": -1.16, "rev-vdW-DF2": -1.09, "RPBE-D3": -1.06, "HSE06-D3": -1.25, "ωB97M-V": -1.11}, {"member": "HCl", "note": "0.8 per nm²; Cl bonded to the surface's Si at 2.48 Å; the search also met a lower product of a reaction, at -4.26 eV in r²SCAN+rVV10; in r²SCAN+rVV10 its class is unchecked against measurements; in RPA+rSE its class is unchecked against measurements", "RPA+rSE": -0.57, "RPA": -0.49, "r²SCAN+rVV10": -0.66, "rev-vdW-DF2": -0.6, "RPBE-D3": -0.57, "HSE06-D3": -0.69, "ωB97M-V": -0.65}], "agreement": {"margin": 0.05, "all methods": {"on_each_member's_sign": {"agree": 3, "disagree": 0}, "on_each_pair's_order": {"agree": 2, "disagree": 0, "too_close_to_tell": 1}}, "RPA against RPA+rSE": {"on_each_member's_sign": {"agree": 3, "disagree": 0}, "on_each_pair's_order": {"agree": 2, "disagree": 0, "too_close_to_tell": 1}, "mean_difference": 0.08, "mean_absolute_difference_as_percent_of_the_mean_size": 10.9, "mean_absolute_difference_in_changes_between_members_as_percent_of_their_mean_size": 8.2}, "r²SCAN+rVV10 against RPA+rSE": {"on_each_member's_sign": {"agree": 3, "disagree": 0}, "on_each_pair's_order": {"agree": 2, "disagree": 0, "too_close_to_tell": 1}, "mean_difference": -0.0867, "mean_absolute_difference_as_percent_of_the_mean_size": 11.8, "mean_absolute_difference_in_changes_between_members_as_percent_of_their_mean_size": 6.1}, "rev-vdW-DF2 against RPA+rSE": {"on_each_member's_sign": {"agree": 3, "disagree": 0}, "on_each_pair's_order": {"agree": 2, "disagree": 0, "too_close_to_tell": 1}, "mean_difference": -0.03, "mean_absolute_difference_as_percent_of_the_mean_size": 4.1, "mean_absolute_difference_in_changes_between_members_as_percent_of_their_mean_size": 0.0}, "RPBE-D3 against RPA+rSE": {"on_each_member's_sign": {"agree": 3, "disagree": 0}, "on_each_pair's_order": {"agree": 2, "disagree": 0, "too_close_to_tell": 1}, "mean_difference": 0.0, "mean_absolute_difference_as_percent_of_the_mean_size": 0.0, "mean_absolute_difference_in_changes_between_members_as_percent_of_their_mean_size": 0.0}, "HSE06-D3 against RPA+rSE": {"on_each_member's_sign": {"agree": 3, "disagree": 0}, "on_each_pair's_order": {"agree": 2, "disagree": 0, "too_close_to_tell": 1}, "mean_difference": -0.163, "mean_absolute_difference_as_percent_of_the_mean_size": 22.3, "mean_absolute_difference_in_changes_between_members_as_percent_of_their_mean_size": 14.3}, "ωB97M-V against RPA+rSE": {"on_each_member's_sign": {"agree": 3, "disagree": 0}, "on_each_pair's_order": {"agree": 2, "disagree": 0, "too_close_to_tell": 1}, "mean_difference": -0.0667, "mean_absolute_difference_as_percent_of_the_mean_size": 9.1, "mean_absolute_difference_in_changes_between_members_as_percent_of_their_mean_size": 6.1}}}]}